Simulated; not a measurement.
{"property": "binding of a point defect to a dislocation", "host": "Ir", "host_structure": "fcc", "dislocation": "1/2⟨110⟩ edge dislocation", "burgers_vector": "1/2⟨110⟩, 2.71 Å long", "line": "⟨112⟩", "glide_plane": "{111}", "defect": "Sb in place of Ir", "series": ["Substitutes for Ir, and its vacancy, at the 1/2⟨110⟩ edge dislocation in Ir, by defect", "Sb in place of Ir at the dislocations of Ir, by dislocation", "Substitutional Sb at the 1/2⟨110⟩ edge dislocation in fcc elements, by host"], "definition": "The defect's energy in the perfect crystal less that at its best place found at the core, each over the same cell without it, so that a positive value means attraction. The defect is defined by the atoms added and removed, and may take any shape.", "cell": "A periodic cell of 744 atoms, 9.4 Å long along the line, has two straight dislocations of opposite sign. Each lies 24 Å from the nearest other, and the cell was strained to cancel its mean normal stresses across the line, which leaves shear stresses of up to 1.7 GPa. Like dislocations repeat every 42 Å on a glide plane, which makes a split or spread core narrower than a lone one. One dislocation takes the defect.", "method": "Plane-wave PAW DFT in our DFT code, at 0 K, with no vibrations or spin–orbit coupling. Every run has a cutoff of 330 eV (the middle of its fade, and below the program's default for many elements), with our DFT code's larger frozen core for Ir, and Gaussian smearing of 0.25 eV. PBEsol relaxed the structures, at its own lattice. The values in r²SCAN and RPBE are single points on those, scaled to each one's own volume. Each supercell's energy follows our DFT code's search for lower electronic states, magnetic ones included. The reference is a perfect supercell of 288 atoms with the same length along the line. Forces are under 0.02 eV/Å, with the atoms over 11 Å across the line from the defect held, on a 1×1×2 k-mesh that is shifted by a quarter step. Half-shifted meshes of 2×2×7 and 3×3×7 in the two cells, run from the same moments with no new search, change PBEsol's binding by -0.07 eV, which is added to each method's value. They also decide between places within 0.08 eV.", "search": "At the core the learned potential PET-MAD made 47 relaxations, from unlike sites and from random leaps. DFT relaxed 5 structures: the lowest of those and some sites picked for their strain or bonding. The perfect crystal was searched likewise, with 1 in DFT.", "known_errors": "This kind of calculation narrowly missed its check against measurements. r²SCAN gave 9 of 13 bindings within a factor of 1.5 (median error 18%), while H in Al, N in Fe, O in Ta and Ag in Al were 36 to 70% too weak. Differences between like cases had 13 of 16 signs right, but a median error of 53%, where 50% was allowed. That covers only the hosts Al, Fe, Ni, Cu, Ag, Ta and W. In a test with embedded-atom potentials, this cell bound a vacancy 16% more strongly in Al and 26% more strongly in Cu than a cell over twice as wide. In 5 DFT repeats, a line at least half as long again changed the binding by 0.015 eV (3%) on average. In 11 random cases, a search twice as wide and from another seed changed none by over 0.03 eV (3%). On nine bindings in Al, Cu, Mo and W, eight of them in smaller cells, r²SCAN in VASP differed by 0.012 eV (2%) on average, and by at most 0.035 eV (9%). On 27 in Al, Nb and Ta it differed by 0.029 eV (4%) on average, and most for Fe, whose moments differed too: by 0.12 eV (14%) in Ta, and by 0.23 eV in Nb, where our DFT code found no binding. In 58 tests of r²SCAN, PBEsol and RPBE on small cells, these settings gave forces within 0.5% of those at 600 eV with the default cores.", "binding_energy_eV": {"PBEsol": 1.74, "r²SCAN": 2.12, "RPBE": 1.85}, "agreement": "All find attraction. They span 0.38 eV, or 20% of their mean size.", "by_place": {"about": "PBEsol's binding at each unlike place that it relaxed, on the relaxations' mesh, plus the finer meshes' change of the best place's binding. So the other rows can be 0.1 eV off.", "columns": ["x from the core's middle (Å)", "y", "the clean site's volume (% over the crystal's)", "nearest atoms", "binding (eV)"], "rows": [[-1.6, 1.5, 6.9, "8 Ir at 2.56–3.04 Å", 1.74], [-3.0, 1.4, 8.3, "11 Ir at 2.64–3.28 Å", 1.44], [-4.0, -0.8, -2.1, "11 Ir at 2.58–2.90 Å", 0.26], [18.2, -0.3, 0.0, "12 Ir at 2.74–2.78 Å", 0.0, "between the dislocations"], [3.7, -3.2, -3.4, "12 Ir at 2.62–2.81 Å", -0.25]]}, "structures_in_PBEsol": {"about": "Of the main states. Atoms are given in Å from the guest, with z along the line, and at the core y normal to {111}. The crystal's nearest neighbours are 2.71 Å apart. A Löwdin charge depends on its basis, and suits only a comparison of the two places.", "clean_core": {"atoms_unlike_the_crystal's_by_common_neighbour_analysis_in_4.69_ang_of_line": {"hcp": 8, "other": 9}}, "at_the_core": {"ang_from_the_core's_middle": 2.2, "side": "away from the extra half-plane (stretched)", "clean_site's_Voronoi_volume_percent_over_the_crystal's": 6.9, "nearest_atoms": "8 Ir at 2.56–3.04 Å", "ang_off_its_site": 0.34, "host_atoms_that_moved_over_0.3_bonds": 0, "Lowdin_charge_e": 0.12, "moment_added_to_the_cell_muB": 0.0, "atoms": ["Sb 0.00 0.00 0.00", "Ir 0.08 -2.04 -1.54", "Ir 1.79 1.89 0.20", "Ir -1.77 1.95 0.18", "Ir -1.92 -0.26 1.87", "Ir 1.88 -0.27 1.94", "Ir -0.09 1.71 -2.28", "Ir -1.18 -2.56 0.88", "Ir 1.34 -2.59 0.87", "Ir -0.03 1.75 2.72", "Ir 1.87 -0.26 -2.76", "Ir 3.36 -0.23 -0.52", "Ir -3.37 -0.16 -0.58", "Ir -1.96 -0.26 -2.86", "Ir 0.07 -1.97 3.14", "Ir -2.43 -2.48 -1.43", "Ir 2.57 -2.55 -1.47"]}, "in_the_perfect_crystal": {"nearest_atoms": "12 Ir at 2.74–2.76 Å", "ang_off_its_site": 0.0, "host_atoms_that_moved_over_0.3_bonds": 0, "Lowdin_charge_e": 0.17, "moment_added_to_the_cell_muB": 0.0, "atoms": ["Sb 0.00 0.00 0.00", "Ir -1.37 0.00 -2.38", "Ir 1.38 0.00 2.38", "Ir -1.38 0.00 2.38", "Ir 1.38 0.00 -2.38", "Ir -1.38 2.25 0.79", "Ir 1.38 -2.25 -0.79", "Ir 0.00 2.25 -1.59", "Ir 0.00 -2.25 1.59", "Ir 1.38 2.25 0.79", "Ir -1.38 -2.25 -0.79", "Ir -2.76 0.00 0.00", "Ir 2.76 0.00 0.00", "Ir 0.00 2.21 3.12", "Ir 0.00 -2.21 -3.12", "Ir -2.71 2.21 -1.56", "Ir 2.71 -2.21 1.56", "Ir 2.71 2.21 -1.56", "Ir -2.71 -2.21 1.56"]}}, "run_times": ["PBEsol relaxation of the host alone in the dipole's cell, with a search for lower electronic states, in our DFT code (744 atoms): 332 s on one H200.", "a search of a defect's sites and shapes, with the learned potential PET-MAD, 2 runs (288 to 744 atoms): 94 to 336 s each on 16 vCPUs (AMD EPYC).", "PBEsol relaxation of the defect in the dipole's cell, with a search for lower electronic states, in our DFT code, 5 runs (744 atoms): 295 to 393 s each on one H100.", "PBEsol single point of the host alone in the dipole's cell, on a finer mesh, in our DFT code (744 atoms): 432 s on one H100.", "PBEsol single point of the defect in the dipole's cell, on a finer mesh, in our DFT code (744 atoms): 844 s on one H100.", "r²SCAN single point of the defect in the dipole's cell, with a search for lower electronic states, in our DFT code (744 atoms): 449 s on one H100.", "r²SCAN single point of the host alone in the dipole's cell, with a search for lower electronic states, in our DFT code (744 atoms): 437 s on one H100.", "RPBE single point of the defect in the dipole's cell, with a search for lower electronic states, in our DFT code (744 atoms): 280 s on one H100.", "RPBE single point of the host alone in the dipole's cell, with a search for lower electronic states, in our DFT code (744 atoms): 259 s on one H100.", "PBEsol relaxation of the host alone in the perfect supercell, with a search for lower electronic states, in our DFT code (288 atoms): 1,248 s on 16 vCPUs (AMD EPYC).", "PBEsol relaxation of the defect in the perfect supercell, with a search for lower electronic states, in our DFT code (288 atoms): 38 s on one H100.", "PBEsol single point of the host alone in the perfect supercell, on a finer mesh, in our DFT code (288 atoms): 49 s on one H200.", "PBEsol single point of the defect in the perfect supercell, on a finer mesh, in our DFT code (288 atoms): 50 s on one H100.", "r²SCAN single point of the defect in the perfect supercell, with a search for lower electronic states, in our DFT code (288 atoms): 55 s on one H100.", "r²SCAN single point of the host alone in the perfect supercell, with a search for lower electronic states, in our DFT code (288 atoms): 2,017 s on 16 vCPUs (AMD EPYC).", "RPBE single point of the defect in the perfect supercell, with a search for lower electronic states, in our DFT code (288 atoms): 31 s on one H100.", "RPBE single point of the host alone in the perfect supercell, with a search for lower electronic states, in our DFT code (288 atoms): 1,355 s on 16 vCPUs (AMD EPYC)."]}